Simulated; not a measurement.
{"series": "Ordered monolayers: R = biphenyl-4-yl; bare monoclinic HfO₂(-111); 2.29 molecules per nm²", "what_changes": "the head", "about": "These values are gathered from the members' own records, and the series may have further members that aren't given here. A pair of members is compared in the methods that have both. The methods disagree on it if two put it in opposite orders, each by more than any stated margin, and it's otherwise too close to tell if one is within that margin. Signs are counted likewise. A percentage is null where the mean size is within the margin. Agreement between methods doesn't show that they're right.", "quantities": [{"quantity": "the energy of the equation, per molecule, in eV", "methods_and_checks": ["Plane-wave PAW DFT in VASP 6.6.1, at 0 K with no vibrations. rev-vdW-DF2 relaxed the structures, and r²SCAN+rVV10, optB88-vdW and BEEF-vdW are single points on those. These calculations missed our marks against measured monolayers, as their changes of work function are off by 69 to 87%, mostly too negative, and their energies are unchecked. A second, harder search of 55 random layers found a packing over 0.1 eV lower for 3 of them, by up to 0.3 eV (16%). It moved their changes of work function, which depend strongly on the packing, by about 0.14 eV (12%) on average, and by up to 1.6 eV."], "members": [{"member": "R–COOH → RCOO* + H*", "rev-vdW-DF2": -3.11, "r²SCAN+rVV10": -3.45, "optB88-vdW": -3.47, "BEEF-vdW": -2.59}, {"member": "R–PO(OH)₂ → RPO₃H* + H*", "rev-vdW-DF2": -3.91, "r²SCAN+rVV10": -4.27, "optB88-vdW": -4.27, "BEEF-vdW": -3.41}, {"member": "R–SH → RS* + H*", "rev-vdW-DF2": -2.33, "r²SCAN+rVV10": -2.63, "optB88-vdW": -2.59, "BEEF-vdW": -1.76}], "agreement": {"margin": 0.1, "all methods": {"on_each_member's_sign": {"agree": 3, "disagree": 0}, "on_each_pair's_order": {"agree": 3, "disagree": 0}}, "r²SCAN+rVV10 against rev-vdW-DF2": {"on_each_member's_sign": {"agree": 3, "disagree": 0}, "on_each_pair's_order": {"agree": 3, "disagree": 0}, "mean_difference": -0.333, "mean_absolute_difference_as_percent_of_the_mean_size": 10.7, "mean_absolute_difference_in_changes_between_members_as_percent_of_their_mean_size": 3.8}, "optB88-vdW against rev-vdW-DF2": {"on_each_member's_sign": {"agree": 3, "disagree": 0}, "on_each_pair's_order": {"agree": 3, "disagree": 0}, "mean_difference": -0.327, "mean_absolute_difference_as_percent_of_the_mean_size": 10.5, "mean_absolute_difference_in_changes_between_members_as_percent_of_their_mean_size": 6.3}, "BEEF-vdW against rev-vdW-DF2": {"on_each_member's_sign": {"agree": 3, "disagree": 0}, "on_each_pair's_order": {"agree": 3, "disagree": 0}, "mean_difference": 0.53, "mean_absolute_difference_as_percent_of_the_mean_size": 17.0, "mean_absolute_difference_in_changes_between_members_as_percent_of_their_mean_size": 4.4}}}, {"quantity": "the change of work function, in eV", "methods_and_checks": ["Plane-wave PAW DFT in VASP 6.6.1, at 0 K with no vibrations. rev-vdW-DF2 relaxed the structures, and r²SCAN+rVV10, optB88-vdW and BEEF-vdW are single points on those. These calculations missed our marks against measured monolayers, as their changes of work function are off by 69 to 87%, mostly too negative, and their energies are unchecked. A second, harder search of 55 random layers found a packing over 0.1 eV lower for 3 of them, by up to 0.3 eV (16%). It moved their changes of work function, which depend strongly on the packing, by about 0.14 eV (12%) on average, and by up to 1.6 eV."], "members": [{"member": "R–COOH → RCOO* + H*", "rev-vdW-DF2": -1.26, "r²SCAN+rVV10": -1.24, "optB88-vdW": -1.26, "BEEF-vdW": -1.18}, {"member": "R–PO(OH)₂ → RPO₃H* + H*", "rev-vdW-DF2": -0.99, "r²SCAN+rVV10": -0.97, "optB88-vdW": -1.0, "BEEF-vdW": -0.93}, {"member": "R–SH → RS* + H*", "rev-vdW-DF2": -0.67, "r²SCAN+rVV10": -0.63, "optB88-vdW": -0.66, "BEEF-vdW": -0.59}], "agreement": {"margin": 0.3, "all methods": {"on_each_member's_sign": {"agree": 3, "disagree": 0}, "on_each_pair's_order": {"agree": 2, "disagree": 0, "too_close_to_tell": 1}}, "r²SCAN+rVV10 against rev-vdW-DF2": {"on_each_member's_sign": {"agree": 3, "disagree": 0}, "on_each_pair's_order": {"agree": 2, "disagree": 0, "too_close_to_tell": 1}, "mean_difference": 0.0267, "mean_absolute_difference_as_percent_of_the_mean_size": 2.7, "mean_absolute_difference_in_changes_between_members_as_percent_of_their_mean_size": 3.4}, "optB88-vdW against rev-vdW-DF2": {"on_each_member's_sign": {"agree": 3, "disagree": 0}, "on_each_pair's_order": {"agree": 2, "disagree": 0, "too_close_to_tell": 1}, "mean_difference": 0.0, "mean_absolute_difference_as_percent_of_the_mean_size": 0.7, "mean_absolute_difference_in_changes_between_members_as_percent_of_their_mean_size": 3.4}, "BEEF-vdW against rev-vdW-DF2": {"on_each_member's_sign": {"agree": 3, "disagree": 0}, "on_each_pair's_order": {"agree": 2, "disagree": 0, "too_close_to_tell": 1}, "mean_difference": 0.0733, "mean_absolute_difference_as_percent_of_the_mean_size": 7.5, "mean_absolute_difference_in_changes_between_members_as_percent_of_their_mean_size": 3.4}}}]}